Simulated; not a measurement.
{"material": "Fm-3m Rh(111) on Pnma SrCaGe(001)", "family": "metals on semiconductors and insulators", "design": {"substrate": "SrCaGe", "film": "Rh", "fit": 1}, "method": "One abrupt interface between two stoichiometric slabs in vacuum, at 0 K, with the film strained to the substrate. Each crystal was relaxed beforehand in r²SCAN+rVV10 in VASP. The learned potential PET-MAD ranked its faces and endings, and with D3 chose the arrangement, and but for a ferromagnet set the film's thinning and inner displacements and each slab's far face, which DFT holds as they are. r²SCAN+rVV10 in our DFT code (PAW, 480 eV, dipole correction) relaxed up to 6 Å on each side of the interface, and the same atoms of each slab alone, for up to three pairs of endings. The values are those of the pair with the highest work of separation less what its two cuts cost in the potential. Band edges are those of the unstrained bulk crystals in HSE06, plus any spin–orbit shift from r²SCAN in VASP, lined up by the atoms' potentials in each slab's middle, and followed to the interface along any field there.", "check_against_measurements": {"summary": "The barriers were compared with published measurements on 249 pairs, whatever face was measured and with a pair's two barriers related by its measured gap, and were 0.45 eV off for electrons and 0.53 for holes (root mean square), with the largest misses on wide gaps. Their differences between two substrates under one metal beat predicting none, though for electrons only narrowly without the gaps of over 5 eV, but those between two metals on one substrate didn't: they were 0.44 eV off against 0.38, though 70% of those measured at 0.2 eV or more had the right sign. The works were compared with those of 62 pairs, mostly from liquid drops on ceramics or glass and then raised by 28% (the median by which the solid metals' calculated surface energies exceed their liquids' measured surface tensions), and were 0.76 J/m² too high on average, most of all on nitrides, SiC and diamond, and their differences were worse than predicting none (1.04 against 0.54 J/m²). The dipole is unchecked. Where two metals' barriers were calculated to differ by 0.65 eV or more, the measured difference was typically a third of that, so a ranking of metals is the calculation's, and may not hold in real contacts. The 25 electron barriers that were calculated at 0.6 eV or less, with 1.5 eV or more for holes, were 0.5 eV too low on average. About a fifth of the library was added after this comparison: most of its magnets, ordered alloys and semimetals, every crystal of over 24 atoms, and those with Pr, Nd or a noble gas. Eleven electron barriers with those metals, seven of them Cr's, were then 0.77 eV off, or 0.43 without Cr on BN, which was 2.2 eV too low. Three more were stopped unfinished.", "properties": {"electron barrier": {"bar": "missed, with an error in a change of substrate of 0.63 eV, against a bar of 0.40 and 1.31 for predicting no change", "least_change_taken_as_resolved": "0.65 eV"}, "hole barrier": {"bar": "missed, with an error in a change of substrate of 0.80 eV, against a bar of 0.40 and 1.71 for predicting no change", "least_change_taken_as_resolved": "0.8 eV"}}, "failed": {"a barrier's change between two metals on one substrate": "an error of 0.44 eV, against a bar of 0.40 and 0.38 for predicting no change", "work of separation": "an error in a change of 1.04 J/m², against a bar of 0.45 and 0.54 for predicting no change"}}, "known_limit": "Against measurements of liquid metals on crystals with a gap, this method's works of separation did worse than predicting no change. They are those of ideal, clean faces, and can be many times the measured ones, above all on diamond, SiC and nitrides.", "warnings": ["Nothing tests whether the two crystals would react, or whether this interface could be grown. Other faces, endings or oxygen contents can give very different values."], "caution": "Some of these results are doubtful; see the notes after them.", "substrate": {"formula": "SrCaGe", "space_group": "Pnma", "lattice_lengths_A": [8.089, 4.923, 9.116], "face": "(001)", "cells_in_the_ending": 1, "outer_planes_before_relaxing": "Sr, CaGe at 0.8 Å, CaGe at 2.5 Å", "hse06_gap_eV": 0.86, "spin_orbit_coupling_included": true, "bare_ionisation_energy_eV": 2.68, "bare_electron_affinity_eV": 1.83}, "film": {"formula": "Rh", "space_group": "Fm-3m", "lattice_lengths_A": [3.795, 3.795, 3.795], "face": "(111)", "cells_in_the_ending": 1, "outer_planes_before_relaxing": "Rh, Rh at 2.2 Å", "bare_work_function_eV": 5.25}, "fit": "13 cells of Rh(111) on 2 of SrCaGe(001), with [3-41] along [1-10], in 79.6 Å² and 138 atoms; the film is strained by +1.8% and −3.5% in the plane and +0.6% along its normal", "values": {"electron_barrier_eV": 0.66, "hole_barrier_eV": 0.2, "work_of_separation_J_per_m2": 2.56, "shortest_distance_across_A": 2.41, "interface_dipole_eV": 2.76}, "standard_errors": {}, "definitions": {"electron_barrier_eV": "The substrate's conduction edge less the Fermi level.", "hole_barrier_eV": "The Fermi level less the substrate's valence edge.", "work_of_separation_J_per_m2": "The energy to part the interface into two relaxed slabs, with the film still strained.", "shortest_distance_across_A": "The shortest distance between an atom of the substrate and one of the film.", "interface_dipole_eV": "How far joining raises the film's levels against the substrate's, from where a common vacuum level puts them."}, "search": ["the learned potential PET-MAD, with D3's dispersion, relaxed 32 placings, and has a work of separation of 2.64 J/m² for this one", "SrCaGe ends, before relaxing and in one cell of its face, in Sr, CaGe at 0.8 Å, CaGe at 2.5 Å"], "other_endings": [], "bonding": "shortest distance across 2.41 Å (Rh–Ge, the film's atom first); contacts within 1.17 times their covalent radii and 0.7 Å of both atoms' shortest: Rh–Ge 7.5 per nm² at 2.41–2.53 Å, Rh–Sr 6.3 per nm² at 2.67–3.29 Å, Rh–Ca 12.6 per nm² at 2.70–3.21 Å", "structure": {"cell_A": [[4.923, 8.089, 0.0], [-4.923, 8.089, 0.0], [0.0, 0.0, 48.0]], "symbols": "Sr Ge Ca Ca Ge Sr Sr Ge Ca Ca Ge Sr Sr Ge Ca Ca Ge Sr Sr Ge Ca Ca Ge Sr Sr Ge Ca Ca Ge Sr Sr Ge Ca Ca Ge Sr Sr Ge Ca Ca Ge Sr Sr Ge Ca Ca Ge Sr Sr Ge Ca Ca Ge Sr Sr Ge Ca Ca Ge Sr Rh Rh Rh Rh Rh Rh Rh Rh Rh Rh Rh Rh Rh Rh Rh Rh Rh Rh Rh Rh Rh Rh Rh Rh Rh Rh Rh Rh Rh Rh Rh Rh Rh Rh Rh Rh Rh Rh Rh Rh Rh Rh Rh Rh Rh Rh Rh Rh Rh Rh Rh Rh Rh Rh Rh Rh Rh Rh Rh Rh Rh Rh Rh Rh Rh Rh Rh Rh Rh Rh Rh Rh Rh Rh Rh Rh Rh Rh", "substrate_atoms": 60, "positions_from_the_learned_potential_A": [[-1.23, 11.81, 6.96], [-3.69, 10.06, 7.79], [1.23, 7.1, 7.77], [-1.23, 9.22, 9.26], [3.69, 6.14, 9.39], [1.23, 3.94, 10.19], [1.23, 7.97, 11.46], [-1.23, 10.25, 12.15], [-1.23, 13.33, 12.44], [1.23, 2.85, 13.79], [1.23, 5.93, 14.08], [-1.23, 8.26, 14.74], [-1.23, 12.31, 16.04], [-3.69, 9.98, 16.7], [1.23, 6.89, 16.99], [-1.23, 9.28, 18.35], [3.69, 6.2, 18.64], [1.23, 3.87, 19.3], [1.23, 7.91, 20.6], [-1.23, 10.25, 21.26], [-1.23, 13.33, 21.55], [1.23, 2.85, 22.9], [1.23, 5.93, 23.19], [-1.28, 8.25, 24.01], [-1.25, 12.49, 24.91], [-3.66, 9.93, 25.66], [1.08, 7.38, 27.12], [-1.07, 9.68, 27.69], [3.62, 6.44, 28.07], [1.45, 3.98, 27.79], [-1.23, 3.72, 6.96], [1.23, 10.06, 7.79], [-3.7, 7.1, 7.77], [3.69, 9.22, 9.26], [-1.24, 6.14, 9.39], [1.23, 12.03, 10.19], [-3.69, 7.97, 11.46], [-1.23, 2.16, 12.15], [-1.23, 5.24, 12.44], [1.23, 10.94, 13.79], [1.23, 14.02, 14.08], [3.69, 8.26, 14.74], [-1.23, 4.22, 16.04], [1.23, 9.98, 16.7], [-3.69, 6.89, 16.99], [3.69, 9.28, 18.35], [-1.23, 6.2, 18.64], [1.23, 11.96, 19.3], [-3.69, 7.91, 20.6], [-1.23, 2.16, 21.26], [-1.23, 5.24, 21.55], [1.23, 10.94, 22.9], [1.23, 14.02, 23.19], [3.75, 8.23, 24.1], [-1.2, 4.34, 25.02], [1.19, 10.01, 25.69], [-3.53, 7.62, 27.49], [3.53, 9.72, 27.69], [-1.12, 5.66, 28.1], [1.07, 12.34, 27.73], [-3.29, 7.61, 41.04], [-1.79, 8.01, 38.89], [-2.17, 6.53, 36.72], [-3.32, 7.55, 34.52], [-1.82, 7.93, 32.3], [-2.28, 6.49, 30.07], [-1.39, 9.47, 41.04], [0.11, 9.88, 38.89], [-0.28, 8.4, 36.72], [-1.42, 9.41, 34.52], [0.07, 9.8, 32.32], [-0.32, 8.33, 30.12], [0.5, 11.34, 41.04], [2.0, 11.74, 38.89], [1.61, 10.27, 36.72], [0.47, 11.28, 34.52], [2.0, 11.66, 32.33], [1.55, 10.19, 30.14], [0.88, 2.01, 41.04], [-2.54, 10.5, 38.89], [-2.93, 9.02, 36.72], [0.84, 1.95, 34.55], [-2.57, 10.42, 32.4], [-2.98, 8.98, 30.14], [-2.15, 11.96, 41.04], [-0.65, 12.37, 38.89], [-1.04, 10.89, 36.72], [-2.19, 11.91, 34.54], [-0.72, 12.31, 32.4], [-1.1, 10.85, 30.19], [-0.26, 13.83, 41.04], [-3.68, 6.14, 38.89], [0.86, 12.76, 36.72], [-0.3, 13.78, 34.53], [1.21, 14.18, 32.37], [0.79, 12.69, 30.35], [0.12, 4.5, 41.04], [1.62, 4.9, 38.89], [1.24, 3.42, 36.72], [0.07, 4.45, 34.52], [1.57, 4.85, 32.36], [1.15, 3.32, 30.35], [2.01, 6.36, 41.04], [3.52, 6.76, 38.89], [3.13, 5.29, 36.72], [1.97, 6.31, 34.5], [3.47, 6.71, 32.29], [3.07, 5.2, 30.14], [3.91, 8.23, 41.04], [-4.44, 8.63, 38.89], [0.1, 15.24, 36.72], [3.86, 8.17, 34.5], [-4.46, 8.55, 32.36], [0.08, 15.19, 30.01], [-0.64, 6.98, 41.04], [0.87, 7.39, 38.89], [0.48, 5.91, 36.72], [-0.68, 6.93, 34.49], [0.85, 7.32, 32.28], [0.45, 5.85, 30.06], [1.26, 8.85, 41.04], [2.76, 9.25, 38.89], [2.37, 7.78, 36.72], [1.21, 8.79, 34.51], [2.69, 9.17, 32.33], [2.33, 7.73, 29.83], [3.15, 10.72, 41.04], [-0.27, 3.03, 38.89], [-0.66, 1.56, 36.72], [3.1, 10.66, 34.53], [-0.35, 2.96, 32.4], [-0.7, 1.48, 30.29], [-2.53, 5.12, 41.04], [-1.03, 5.52, 38.89], [-1.42, 4.04, 36.72], [-2.55, 5.06, 34.51], [-1.06, 5.45, 32.26], [-1.46, 3.93, 29.92]], "relaxed_positions_A": [[-1.23, 11.81, 6.96], [-3.69, 10.06, 7.79], [1.23, 7.1, 7.77], [-1.23, 9.22, 9.26], [3.69, 6.14, 9.39], [1.23, 3.94, 10.19], [1.23, 7.97, 11.46], [-1.23, 10.25, 12.15], [-1.23, 13.33, 12.44], [1.23, 2.85, 13.79], [1.23, 5.93, 14.08], [-1.23, 8.26, 14.74], [-1.23, 12.31, 16.04], [-3.69, 9.98, 16.7], [1.23, 6.89, 16.99], [-1.23, 9.28, 18.35], [3.69, 6.2, 18.64], [1.23, 3.87, 19.3], [1.23, 7.91, 20.6], [-1.23, 10.25, 21.26], [-1.23, 13.33, 21.55], [1.23, 2.85, 22.9], [1.23, 5.93, 23.19], [-1.26, 8.26, 23.99], [-1.24, 12.52, 24.87], [-3.65, 9.93, 25.68], [1.04, 7.52, 27.33], [-1.14, 9.76, 27.67], [3.63, 6.5, 28.16], [1.43, 4.07, 27.74], [-1.23, 3.72, 6.96], [1.23, 10.06, 7.79], [-3.7, 7.1, 7.77], [3.69, 9.22, 9.26], [-1.24, 6.14, 9.39], [1.23, 12.03, 10.19], [-3.69, 7.97, 11.46], [-1.23, 2.16, 12.15], [-1.23, 5.24, 12.44], [1.23, 10.94, 13.79], [1.23, 14.02, 14.08], [3.69, 8.26, 14.74], [-1.23, 4.22, 16.04], [1.23, 9.98, 16.7], [-3.69, 6.89, 16.99], [3.69, 9.28, 18.35], [-1.23, 6.2, 18.64], [1.23, 11.96, 19.3], [-3.69, 7.91, 20.6], [-1.23, 2.16, 21.26], [-1.23, 5.24, 21.55], [1.23, 10.94, 22.9], [1.23, 14.02, 23.19], [3.72, 8.25, 24.08], [-1.22, 4.4, 24.99], [1.18, 10.01, 25.7], [-3.51, 7.64, 27.52], [3.57, 9.78, 27.69], [-1.13, 5.64, 28.18], [1.05, 12.35, 27.73], [-3.28, 7.59, 41.09], [-1.78, 7.99, 38.94], [-2.16, 6.51, 36.77], [-3.32, 7.53, 34.56], [-1.82, 7.92, 32.34], [-2.28, 6.47, 30.13], [-1.38, 9.45, 41.09], [0.12, 9.86, 38.94], [-0.27, 8.38, 36.77], [-1.42, 9.4, 34.56], [0.07, 9.78, 32.35], [-0.34, 8.32, 30.11], [0.51, 11.32, 41.09], [2.01, 11.72, 38.94], [1.62, 10.25, 36.77], [0.47, 11.26, 34.57], [2.0, 11.64, 32.36], [1.55, 10.17, 30.15], [0.89, 1.99, 41.09], [-2.53, 10.48, 38.94], [-2.92, 9.0, 36.77], [0.85, 1.93, 34.59], [-2.57, 10.4, 32.42], [-2.97, 8.96, 30.15], [-2.14, 11.94, 41.09], [-0.64, 12.34, 38.94], [-1.03, 10.87, 36.77], [-2.18, 11.89, 34.58], [-0.71, 12.28, 32.42], [-1.09, 10.82, 30.21], [-0.25, 13.81, 41.09], [-3.67, 6.12, 38.94], [0.87, 12.73, 36.77], [-0.3, 13.76, 34.57], [1.21, 14.16, 32.4], [0.79, 12.66, 30.37], [0.13, 4.47, 41.09], [1.63, 4.88, 38.94], [1.25, 3.4, 36.77], [0.08, 4.43, 34.56], [1.58, 4.83, 32.37], [1.17, 3.3, 30.33], [2.02, 6.34, 41.09], [3.53, 6.74, 38.94], [3.14, 5.27, 36.77], [1.97, 6.29, 34.55], [3.47, 6.68, 32.35], [3.09, 5.18, 30.16], [3.92, 8.21, 41.09], [-4.43, 8.61, 38.94], [0.11, 15.22, 36.77], [3.87, 8.16, 34.55], [-4.47, 8.53, 32.39], [0.09, 15.16, 30.08], [-0.63, 6.96, 41.09], [0.88, 7.37, 38.94], [0.49, 5.89, 36.77], [-0.67, 6.92, 34.54], [0.85, 7.3, 32.32], [0.44, 5.83, 30.1], [1.27, 8.83, 41.09], [2.77, 9.23, 38.94], [2.38, 7.76, 36.77], [1.22, 8.78, 34.56], [2.71, 9.15, 32.36], [2.34, 7.71, 29.96], [3.16, 10.7, 41.09], [-0.26, 3.01, 38.94], [-0.65, 1.53, 36.77], [3.12, 10.64, 34.57], [-0.33, 2.95, 32.41], [-0.68, 1.47, 30.29], [-2.52, 5.1, 41.09], [-1.02, 5.5, 38.94], [-1.41, 4.02, 36.77], [-2.55, 5.04, 34.56], [-1.06, 5.44, 32.33], [-1.46, 3.92, 29.99]], "largest_force_eV_per_A": 0.076}, "notes_on_the_results": {"warnings": ["The interface has rearranged, moving an atom of Ca in SrCaGe by 1.6 Å. The work includes that, and another search could end elsewhere."]}, "run_times": ["structure search with the learned potential PET-MAD and D3 (138 atoms): 252 s on 16 vCPUs (AMD EPYC).", "r²SCAN+rVV10 potentials and edges of a bulk crystal in our DFT code (12 atoms): 16 s on 16 vCPUs (AMD EPYC).", "HSE06 band edges of a bulk crystal in our DFT code (12 atoms): 9 s on 16 vCPUs (AMD EPYC).", "r²SCAN+rVV10 relaxation of a slab in our DFT code, 3 runs (60 to 138 atoms): 35 to 462 s each on 16 vCPUs (AMD EPYC, Intel Xeon).", "r²SCAN+rVV10 single point of a slab in our DFT code (138 atoms): 550 s on 60 vCPUs (AMD EPYC).", "r²SCAN+rVV10 single point of a slab in our DFT code, 2 runs (60 to 78 atoms): 77 to 125 s each on 16 vCPUs (Intel Xeon)."]}